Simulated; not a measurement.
{"property": "ideal tensile strength", "host": "Ni3Al", "host_structure": "L1₂", "load": "tension along [1 1 0]", "series": ["Ideal strengths of L1₂ Ni3Al", "The ideal strength of L1₂ crystals in tension along [1 1 0]"], "definition": "The crystal is stretched along [1 1 0], which is z, with its atoms and the other five stresses relaxed. The x axis is along [0 0 1]. The ideal strength is the first peak of the true stress against the engineering strain, along a path that keeps the cell's periodicity and the symmetry that the load leaves. It is an upper bound for a crystal with no defects, and real ones usually fail far below it.", "method": "PBEsol, r²SCAN and RPBE each relaxed the crystal and followed its own path, in VASP 6.6.1 (a patched build), in a cell of 4 atoms with 3,456 k-points and Methfessel–Paxton smearing of 0.2 eV. All values are from plane waves to 600 eV and the PAW datasets Ni_sv_GW and Al. Stresses were corrected for the basis's Pulay stress. An optimiser of ours relaxed whatever the load's symmetry leaves free, until what was left should change the stress by about 1% or 0.02 GPa, though a point, even the peak, can be some 6% high where the crystal is about to give way. The highest point was then nudged, within that symmetry, and relaxed again more tightly. A fall of under 2% or 0.12 GPa isn't counted as a peak. The peak is the highest calculated point, so its strain can be off by half a step, and its stress can be about 2% low. The runs had collinear spin, from a ferromagnetic start. PBEsol's path was tested near its highest stress, and further back if it was unstable there. The test took the phonons by finite displacements (Phonopy), at the 8 wavevectors of a supercell of 32 atoms with 192 k-points, and long waves in every direction from the elastic constants under that stress. It misses instabilities at other wavevectors, and any that has healed by that strain. Wavevectors are in the conventional cell's reciprocal vectors. There is no spin–orbit coupling, zero-point motion or temperature.", "known_errors": "On the cases calculated so far, the main method missed its check against published measurements, most of them taken from abstracts or at second hand: the limit in tension should be at least the strength of the best whiskers, nanowires and sheets, and was 2.4 times that at the median of 31 axes. But it was over 10% below in 5, mostly fcc metals along [1 1 0], whose measurements are themselves doubtful. Over all, the order was right in 84% of the pairs whose measurements differ by over 30%. In a sample of cases, a finer k-mesh with less smearing moved most peaks by under 1%, but several metals' by up to 7%. Where a curve pauses, the mesh can also decide whether that pause counts as the first peak, and so change the value severalfold. Single points in a second code, our DFT code, on the same structures gave most peak stresses within 2%, and all over 1 GPa within 6%. A metal's first slope is less certain than its peak. r²SCAN overstates ferromagnetic metals' moments, so PBEsol is the main method here.", "peak_stress_GPa": {"PBEsol": 9.82, "r2SCAN": 12.1, "RPBE": 9.12}, "agreement": "The methods span 2.98 GPa, or 29% of their mean size.", "strain_at_the_peak_percent": {"PBEsol": 7.5, "r2SCAN": 8.4, "RPBE": 7.5}, "how_the_path_ends": {"PBEsol, r2SCAN and RPBE": "The stress passes through a smooth peak."}, "earlier_instability": "In PBEsol no tested phonon or long wave is clearly unstable at a strain of 6.2%, where the stress is 97% of its highest.", "peak_stress_over_modulus_under_this_load_PBEsol": 0.038, "unstrained_crystal": {"space_group": "Pm-3m (221)", "conventional_cell_to_which_the_indices_refer": {"PBEsol": {"a_ang": 3.522}, "r2SCAN": {"a_ang": 3.524}, "RPBE": {"a_ang": 3.598}}, "modulus_under_this_load_from_the_elastic_constants_PBEsol_GPa": 259, "the_same_from_a_parabola_through_the_path's_first_three_points_PBEsol_GPa": 260, "structure_PBEsol": {"cell_ang": [[0.0, 2.49, 2.491], [0.0, -2.49, 2.491], [3.521, 0.0, 0.0]], "atoms_ang": ["Ni 1.760 -1.245 1.245", "Ni 1.760 1.245 1.245", "Ni 0.000 0.000 2.491", "Al 0.000 0.000 0.000"]}}, "path_PBEsol": {"columns": ["strain_percent", "stress_GPa", "energy_meV_per_atom", "volume_change_percent", "strain_along_x_percent", "strain_along_y_percent", "the_Ni–Al_bond_that_stretches_most_ang", "moment_muB_per_cell"], "rows": ["0.0 | 0.04 | 0.0 | 0.0 | 0.0 | 0.0 | 2.491 | 0.72", "1.0 | 2.48 | 0.9 | 0.4 | -0.7 | 0.1 | 2.515 | 0.72", "2.5 | 5.52 | 5.1 | 1.0 | -1.8 | 0.3 | 2.553 | 0.71", "5.0 | 8.76 | 17.2 | 1.7 | -3.9 | 0.7 | 2.615 | 0.62", "6.2 | 9.52 | 24.8 | 1.9 | -5.1 | 1.1 | 2.646 | 0.54", "7.5 | 9.82 | 32.6 | 2.0 | -6.5 | 1.4 | 2.677 | 0.39", "10.0 | 9.45 | 47.9 | 2.0 | -9.3 | 2.3 | 2.74 | 0"]}, "tests_of_stability_PBEsol": {"columns": ["strain_percent", "lowest_phonon", "stiffness_of_the_softest_long_wave_GPa"], "rows": ["6.2 | 1.45 THz at q = (0.5, 0.5, 0.5) | 14.8"]}, "path_r2SCAN_strain_percent_and_stress_GPa": "0.0 0.01; 1.0 2.48; 2.5 5.7; 5.0 9.85; 6.2 11.3; 7.5 12.0; 8.0 12.1; 8.4 12.1; 10.0 11.8", "path_RPBE_strain_percent_and_stress_GPa": "0.0 -0.02; 1.0 2.08; 2.5 4.73; 5.0 7.75; 6.2 8.68; 7.5 9.12; 8.8 9.02; 10.0 8.63", "at_the_highest_stress_PBEsol": {"space_group": "Cmmm (65)", "stresses_xx_yy_zz_yz_xz_xy_GPa_tension_positive": [-0.02, -0.03, 9.82, 0.0, 0.0, 0.0], "bonds_in_the_cell_with_their_lengths_unstrained_and_here_ang": ["2 Ni–Ni: 2.49 to 2.68", "2 Ni–Al: 2.49 to 2.68", "2 Ni–Ni: 2.49 to 2.53", "2 Ni–Al: 2.49 to 2.53", "8 Ni–Ni: 2.49 to 2.47", "8 Ni–Al: 2.49 to 2.47"], "structure": {"cell_ang": [[0.0, 2.525, 2.677], [0.0, -2.525, 2.677], [3.293, 0.0, 0.0]], "atoms_ang": ["Ni 1.647 -1.263 1.339", "Ni 1.647 1.263 1.339", "Ni 0.000 0.000 2.677", "Al 0.000 0.000 0.000"]}}, "run_times": ["PBEsol relaxation of the crystal, in VASP (4 atoms): 224 s on 16 vCPUs (AMD EPYC).", "PBEsol relaxations along the path, in VASP, 2 runs (4 atoms): 830 to 1,299 s each on 16 vCPUs (AMD EPYC).", "PBEsol phonons and stiffness of the unstrained crystal, in VASP (32 atoms): 4,349 s on 32 vCPUs (Intel Xeon).", "PBEsol phonons and stiffness of the strained crystal, in VASP (32 atoms): 23,136 s on 32 vCPUs (AMD EPYC).", "r²SCAN relaxation of the crystal, in VASP (4 atoms): 189 s on 16 vCPUs (Intel Xeon).", "r²SCAN relaxations along the path, in VASP, 6 runs (4 atoms): 1,319 to 1,446 s each on 16 vCPUs (AMD EPYC, Intel Xeon).", "RPBE relaxation of the crystal, in VASP (4 atoms): 126 s on 16 vCPUs (AMD EPYC).", "RPBE relaxations along the path, in VASP, 2 runs (4 atoms): 669 to 1,230 s each on 16 vCPUs (AMD EPYC)."]}